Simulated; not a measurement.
{"material": "amorphous As₃₄Si₁₁Se₃₅.₂Te₁₉.₈", "family": "chalcogenide glasses", "design": {"Ge": 0, "As": 34, "Sb": 0, "Si": 11, "Ga": 0, "chalcogens": {"Se": 64, "Te": 36}}, "nominal_atomic_percent": {"As": 34, "Si": 11, "Se": 35.2, "Te": 19.8}, "method": "One small cell of this glass, which a learned potential quenched from the melt. r²SCAN-D3 in the DFT code relaxed the atoms without spin, in a cell whose volume the potential had set, and HSE06 was run on the result. A gap lies between a cell's highest filled and lowest empty levels at Γ. The gap without tail states leaves about four orbitals per hundred atoms out of each band. The formation energy is from the elements' crystals, with no correction. The quench is many orders of magnitude faster than any real melt's, and the glass has no hydrogen or pores, so a deposited film may be denser or lighter. This composition may crystallise or unmix when it is really melted. In tests r²SCAN-D3 lowered the potential's resting cells by 20 to 75 meV/atom, so the potential's structures are approximate.", "check_against_measurements": "None of these values has been checked against measurements.", "atoms_in_the_cell": {"As": 28, "Se": 29, "Si": 9, "Te": 16}, "shows_crystalline_order": false, "formation_energy_ev_per_atom": -0.074, "r2scan_gap_ev": 1.038, "r2scan_gap_without_tail_states_ev": 1.516, "hse06_gap_ev": 1.434, "hse06_gap_without_tail_states_ev": 1.968, "relaxation": {"converged": true, "steps": 17, "energy_change_ev": -1.861, "largest_force_left_ev_per_angstrom": 0.048}, "structure_from_the_learned_potential": {"cubic_cell_side_angstrom": 13.802, "positions_angstrom": {"As": [[5.598, 8.168, 10.891], [8.264, 8.337, 13.118], [13.275, 3.282, 5.019], [7.724, 8.819, 5.675], [11.905, 7.761, 7.851], [1.732, 10.004, 2.226], [10.347, 10.991, 1.395], [1.655, 0.921, 9.622], [0.502, 9.122, 0.249], [13.699, 5.385, 9.846], [10.827, 4.634, 3.119], [6.514, 2.965, 3.304], [1.879, 11.542, 7.209], [10.032, 2.115, 11.984], [9.884, 5.547, 0.991], [11.917, 10.784, 11.345], [0.18, 8.671, 5.331], [7.781, 3.906, 5.319], [2.056, 10.241, 12.431], [11.323, 0.139, 6.031], [2.651, 7.825, 3.109], [13.445, 6.466, 6.363], [12.106, 6.522, 0.504], [12.89, 6.096, 2.816], [13.409, 7.828, 9.816], [4.283, 10.595, 4.672], [12.857, 4.403, 13.241], [13.046, 1.662, 9.583]], "Se": [[9.632, 11.535, 11.242], [3.437, 0.583, 3.455], [2.986, 6.717, 0.984], [6.93, 12.843, 3.307], [0.904, 5.411, 12.046], [7.023, 10.342, 13.613], [8.626, 2.367, 2.335], [8.896, 0.143, 6.364], [9.519, 10.396, 5.039], [10.649, 13.163, 2.433], [0.808, 12.289, 5.146], [2.863, 2.99, 10.123], [6.423, 3.166, 11.543], [2.823, 4.303, 3.913], [9.291, 1.353, 9.808], [9.234, 5.702, 4.586], [2.982, 2.968, 0.673], [3.024, 9.551, 6.451], [6.312, 6.95, 12.86], [7.998, 13.735, 13.66], [5.205, 6.259, 9.432], [8.269, 8.116, 7.94], [4.924, 8.572, 3.551], [5.934, 1.887, 8.309], [8.642, 4.689, 8.734], [11.274, 2.532, 6.172], [12.755, 9.868, 7.048], [3.671, 13.194, 6.978], [6.073, 4.893, 1.901]], "Si": [[8.538, 0.111, 2.071], [2.231, 2.408, 2.755], [7.569, 2.838, 9.597], [3.77, 4.759, 1.874], [7.024, 6.187, 8.076], [4.885, 1.941, 10.361], [2.25, 0.221, 5.381], [8.096, 12.172, 5.18], [8.88, 11.651, 13.393]], "Te": [[1.9, 13.782, 12.079], [13.583, 1.803, 2.842], [10.963, 4.541, 11.391], [12.303, 13.225, 8.407], [8.83, 7.776, 1.825], [1.36, 2.26, 6.582], [11.97, 8.39, 3.622], [1.678, 6.057, 7.942], [12.698, 11.275, 0.091], [4.6, 13.497, 11.519], [12.394, 0.892, 12.007], [3.665, 10.703, 0.636], [11.397, 8.189, 11.486], [6.272, 10.914, 6.514], [2.98, 8.105, 11.217], [5.875, 5.548, 5.94]]}}, "structure_relaxed_by_dft": {"cubic_cell_side_angstrom": 13.802, "positions_angstrom": {"As": [[5.586, 8.298, 10.923], [8.271, 8.322, 13.241], [13.337, 3.159, 4.859], [7.641, 8.903, 5.955], [11.949, 7.999, 7.562], [1.984, 9.888, 2.664], [10.392, 10.919, 1.262], [1.416, 0.897, 9.651], [0.305, 9.057, 13.334], [13.552, 5.546, 9.648], [11.001, 4.584, 3.078], [6.717, 2.989, 3.552], [1.899, 11.461, 7.257], [9.995, 2.206, 12.235], [9.874, 5.41, 0.979], [11.375, 10.701, 11.053], [0.276, 8.504, 5.075], [8.037, 3.964, 5.443], [2.144, 10.458, 12.527], [11.39, 13.699, 6.003], [3.152, 7.723, 3.124], [13.469, 6.425, 6.338], [12.022, 6.522, 0.414], [12.915, 6.141, 2.69], [13.145, 7.991, 9.71], [3.811, 10.646, 4.272], [12.852, 4.433, 13.153], [12.817, 1.66, 9.55]], "Se": [[9.178, 11.569, 11.244], [3.638, 0.61, 3.611], [3.324, 6.68, 0.963], [7.04, 12.692, 3.471], [0.843, 5.326, 11.785], [6.896, 10.193, 0.124], [8.788, 2.245, 2.567], [9.036, 0.027, 6.611], [9.52, 10.299, 5.195], [10.68, 13.101, 2.29], [0.922, 12.364, 5.204], [2.77, 2.949, 9.814], [6.017, 3.289, 11.513], [2.906, 4.279, 3.911], [9.065, 1.377, 10.181], [9.647, 5.68, 4.738], [3.273, 2.872, 0.705], [3.075, 9.561, 6.358], [6.556, 6.794, 12.573], [7.772, 13.669, 0.017], [5.093, 6.568, 9.309], [8.389, 8.126, 8.165], [5.243, 8.865, 3.496], [6.044, 1.759, 8.351], [8.567, 4.707, 8.95], [11.349, 2.287, 5.861], [13.037, 10.001, 6.685], [3.692, 13.261, 7.14], [6.236, 4.891, 2.136]], "Si": [[8.513, 0.022, 2.165], [2.429, 2.352, 2.76], [7.422, 2.897, 9.768], [3.962, 4.705, 1.911], [7.061, 6.282, 8.205], [4.71, 1.881, 10.238], [2.4, 0.28, 5.495], [8.145, 12.111, 5.418], [8.64, 11.582, 13.468]], "Te": [[1.755, 0.241, 12.168], [13.782, 1.709, 2.705], [10.89, 4.562, 11.431], [12.365, 13.158, 8.412], [8.768, 7.588, 1.909], [1.436, 2.375, 6.52], [11.918, 8.353, 3.589], [1.694, 6.293, 7.995], [12.584, 11.148, 13.473], [4.294, 13.386, 11.244], [12.215, 0.808, 11.954], [3.407, 11.204, 0.939], [10.911, 8.153, 11.113], [6.295, 11.047, 6.713], [2.981, 8.199, 11.392], [6.098, 5.607, 5.991]]}}, "run_times": ["a learned potential's quench at 0.5 K/ps in LAMMPS, 4 melts to a run, 4 runs (399 to 400 atoms): 5,263 to 6,091 s each on 4 vCPUs (AMD EPYC).", "a learned potential's quench of 6 small cells in LAMMPS (82 atoms): 236 s on 4 vCPUs (AMD EPYC).", "r²SCAN-D3 relaxation, 6 runs (82 to 83 atoms): 113 to 264 s each on 16 vCPUs (AMD EPYC, Intel Xeon).", "r²SCAN-D3 single point, 6 runs (82 to 83 atoms): 13 to 36 s each on 16 vCPUs (AMD EPYC, Intel Xeon).", "HSE06 single point, 6 runs (82 to 83 atoms): 33 to 57 s each on 16 vCPUs (AMD EPYC, Intel Xeon)."]}